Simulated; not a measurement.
{"series": "Adsorption of the methylsilanes on fluorinated monoclinic HfO₂(001), with 7.6 bridging F per nm²", "what_changes": "the number of methyl groups", "about": "These values are gathered from the members' own records, and the series may have further members that aren't given here. A pair of members is compared in the methods that have both. The methods disagree on it if two put it in opposite orders, each by more than any stated margin, and it's otherwise too close to tell if one is within that margin. Signs are counted likewise. A percentage is null where the mean size is within the margin. Agreement between methods doesn't show that they're right.", "quantities": [{"quantity": "adsorption energy, in eV", "methods_and_checks": ["Plane-wave PAW DFT, with one adsorbate in a periodic slab's cell. A learned potential proposed the poses, r²SCAN+rVV10 relaxed the best, and the other functionals took its lowest structure, which they relaxed again on metals and left as it was elsewhere, so another form may be lower in them. Each value is for the lowest structure found in which the adsorbate stays whole, counted from the clean slab and the free adsorbate, and is negative for binding. A member that reacted in every start, or in effect in its lowest structure, is missing. Reactions weren't searched for and no barrier was calculated, so a member with no remark on a lower product may be only metastable too. Members can also differ in their cell, as each one's coverage shows, and unlike surfaces in their slab's thickness and in how fully they're ended."], "members": [{"member": "SiH4", "note": "0.9 per nm²; H bonded to the surface's Hf at 2.27 Å; counted from a metastable form of the clean slab; its class is unchecked against measurements", "r²SCAN+rVV10": -0.45, "rev-vdW-DF2": -0.36, "RPBE-D3": -0.33, "HSE06-D3": -0.49, "ωB97M-V": -0.47}, {"member": "SiHMe3", "note": "0.9 per nm²; H bonded to the surface's Hf at 2.11 Å; counted from a metastable form of the clean slab; its class is unchecked against measurements", "r²SCAN+rVV10": -0.86, "rev-vdW-DF2": -0.74, "RPBE-D3": -0.76, "HSE06-D3": -0.97, "ωB97M-V": -0.88}, {"member": "SiMe4", "note": "0.9 per nm²; C bonded to the surface's Hf at 2.81 Å; counted from a metastable form of the clean slab; its class is unchecked against measurements", "r²SCAN+rVV10": -0.62, "rev-vdW-DF2": -0.47, "RPBE-D3": -0.52, "HSE06-D3": -0.71, "ωB97M-V": -0.66}], "agreement": {"margin": 0.05, "all methods": {"on_each_member's_sign": {"agree": 3, "disagree": 0}, "on_each_pair's_order": {"agree": 3, "disagree": 0}}, "rev-vdW-DF2 against r²SCAN+rVV10": {"on_each_member's_sign": {"agree": 3, "disagree": 0}, "on_each_pair's_order": {"agree": 3, "disagree": 0}, "mean_difference": 0.12, "mean_absolute_difference_as_percent_of_the_mean_size": 18.7, "mean_absolute_difference_in_changes_between_members_as_percent_of_their_mean_size": 14.6}, "RPBE-D3 against r²SCAN+rVV10": {"on_each_member's_sign": {"agree": 3, "disagree": 0}, "on_each_pair's_order": {"agree": 3, "disagree": 0}, "mean_difference": 0.107, "mean_absolute_difference_as_percent_of_the_mean_size": 16.6, "mean_absolute_difference_in_changes_between_members_as_percent_of_their_mean_size": 4.9}, "HSE06-D3 against r²SCAN+rVV10": {"on_each_member's_sign": {"agree": 3, "disagree": 0}, "on_each_pair's_order": {"agree": 3, "disagree": 0}, "mean_difference": -0.08, "mean_absolute_difference_as_percent_of_the_mean_size": 12.4, "mean_absolute_difference_in_changes_between_members_as_percent_of_their_mean_size": 17.1}, "ωB97M-V against r²SCAN+rVV10": {"on_each_member's_sign": {"agree": 3, "disagree": 0}, "on_each_pair's_order": {"agree": 3, "disagree": 0}, "mean_difference": -0.0267, "mean_absolute_difference_as_percent_of_the_mean_size": 4.1, "mean_absolute_difference_in_changes_between_members_as_percent_of_their_mean_size": 4.9}}}]}